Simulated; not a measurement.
{"film": "amorphous InGaZnO₄", "defect": "an added O₂ molecule", "series": "O₂ molecules in amorphous InGaZnO₄, from site to site", "method": "Plane-wave PAW DFT in our DFT code, at the one k-point (¼, ¼, ¼) and at the film's own fixed lattice. r²SCAN found the structures, with the middle of a smooth cutoff at 330 eV in the searches and then at 540 eV. HSE06, DD-PBE0 and HISS are single points at those structures, at 510 eV. DD-PBE0 has 1/ε∞ = 0.276 of exact exchange, by the film's calculated ε∞, and HISS is a double range-separated hybrid. An even number of electrons was relaxed without spin, and then tested for a lower magnetic state in r²SCAN, but not in the hybrids. \"HSE06, relaxed\" is no single point, but has each structure converged again in HSE06. At each charge DFT relaxed starting structures about the site. Where a first round of those gave a form of the wanted sort, with an even number of electrons, a learned potential proposed more. The lowest form of that sort was taken, which needn't be the lowest in the cell. Where hops were searched, it then settled, step by step, into any lower minimum that it reaches with its charge kept, either over less than 0.2 eV or, if that minimum is no hop away, by a way no higher than its lowest hop. The film wasn't annealed about it. The two added O stay bonded: as a molecule at 0, a superoxide at −1 and a peroxide at −2. Unlike other even forms, the molecule was relaxed with spin, as a triplet, and has to keep at least 1.4 of its spin of 2 on its own atoms. Two separate added O may lie lower, and so may the charge −4, as two oxide ions. The first starts lay within about 3.5 Å of the chosen O, and were followed wherever they relaxed to. No dispersion correction was added, which would lower a molecule's energy in the film. Its turning and rattling are treated as harmonic vibrations, which is crude in a wide void. A hop moves the defect by over 1.5 Å, or changes which anions are bonded to each other. It keeps its charge all the way, and in r²SCAN has a barrier back of at least 0.15 eV. Ways on which the charge leaves for a band weren't aimed at, and don't count. A hop may only cross the void that it's in, and leaving that can take several times as much, so the lowest doesn't show how mobile it is. It starts beside its cell's widest void, so the barriers to leaving that are probably higher than those between narrower places. Only the triplet's moves to other voids were aimed at, and at most sites only to those in which the molecule has at least 1.6 of its spin. That shuts out narrow voids, and any where it shares its spin with the film's O. A way counts if it keeps 1.4 at every minimum, though it may have less at a saddle. Splitting, or bonding to the film's O as a singlet, may be easier. A hop's barrier is r²SCAN's highest saddle over the start, with no zero-point energy or correction for images. Where it has several, those within 0.1 eV of that one were tested too, and some lower ones, as where its prefactor is large. Its rate adds the waiting time over any of them that lengthens the wait by a quarter or more in some method. An untested one may still be the slowest. A rate is along that one way, and counts no time in any minimum but the start. A hop's end may fall further. A single hop may be undone, so these aren't the activation energies of diffusion. Climbing-image nudged elastic bands (NEBs) ran towards the likeliest neighbouring minima. A saddle was sought at each hump, and any that converged was relaxed down both sides, until saddles, or NEBs with no hump, joined the two ends, or a few rounds had run. The lowest hops found are given, with each sort of end in turn. Rates are from harmonic transition-state theory with quantum modes and no thermal expansion, times Skodje and Truhlar's tunnelling factor for a parabolic barrier. A prefactor is one saddle's rate divided by exp(−barrier/kT), so it includes the zero-point energy, which the barrier leaves out. Every method's rate has r²SCAN's prefactor, in which any other mode within 15 cm⁻¹ of zero counts as 15. The modes are the whole cell's, at the lower cutoff. Structures and charges are r²SCAN's. A way that was still unjoined after a few rounds of NEBs was dropped, unless those put it under every joined hop, in which case more were run. In, Ga and Zn count as bonded to O, F or N within 2.65, 2.35 and 2.5 Å, and to Cl within 0.35 more. Two anions are bonded within 2.1 Å, or 2.3 with Cl. A metal's count of O leaves out an added O₂. Its bond to O is broken or made if it passes that length by 0.15 Å on both sides.", "film's_making": "The film is modelled by 8 cubic, periodic and stoichiometric cells of 168 atoms, with no surface and no hydrogen of their own. A learned potential cooled each from a melt, at 10 K/ps from 1,900 to 700 K, at no pressure. r²SCAN relaxed the cells to zero pressure, though a cube keeps a shear stress of about 1 GPa, and aged them: it put a vacancy (neutral, and +2) or a proton at each O, or a hydride beside each metal atom, relaxed, undid that and relaxed again, and kept any form that was over 0.04 eV lower with no O–O or metal–metal bond. A wider search can still find lower ones. A sputtered or ALD film isn't made so, and its structure may differ.", "known_errors": "At 14 sites of seven such defects in two compositions, r²SCAN's search was repeated with about twice the starts and paths. Two, of F and Cl in an O's place, found lower starts and hadn't ended. Of the others' 14 lowest barriers, eight stayed within 0.05 eV, and six fell, by 3 to 23%, so a lower hop is often missed. Converged again in cells four times as large, in r²SCAN at the lower cutoff, 13 barriers moved by 0.06 eV (root mean square; 4% of their mean), and one of them by about 20%. Another, which moves 26 atoms, didn't converge there. At the same structures, 94 r²SCAN barriers, none of them O₂'s, differed in VASP by 0.05 eV (root mean square; 4% of their mean), and the oxide ion's by 9%. Against the RPA at the same structures, 131 barriers of F, Cl, N₂ and the oxide ion differed by 8% in r²SCAN, 4% in HSE06, 5% in DD-PBE0 and 14% in HISS (root mean squares, over their mean of 1.3 eV). These defects' prefactors weren't tested, and nor was the harmonic approximation.", "lab_check": "We know of no measured barrier or rate that is surely this defect's, so these values are unchecked.", "cell": {"atoms": "In24 Ga24 Zn24 O96", "side_Å": 12.92, "film's_density_g/cm³": 5.84}, "site": "cell 8, site 85, an O that was chosen beside its cell's widest void", "charges": [{"charge": "0", "start": {"it_is": "a triplet O₂ molecule", "bonds": ["O–O at 1.214 Å"], "its_anions": [{"atom": "O", "its_metals_(and_how_many_O_each_has)": "none", "Bader_charge_e": -0.03, "spin": 0.95}, {"atom": "O", "its_metals_(and_how_many_O_each_has)": "Zn at 2.46 Å (3 O)", "Bader_charge_e": -0.1, "spin": 0.85}]}, "other_charges'_lowest_forms,_with_electrons_at_the_conduction_edge": {"−1": {"away_Å": 2.0, "over_this_start,_with_that_move_but_no_barrier_eV": {"r²SCAN": -0.95, "HSE06": -1.26, "DD-PBE0": -1.69, "HISS": -1.77, "HSE06, relaxed": -1.29}}, "−2": {"away_Å": 2.4, "over_this_start,_with_that_move_but_no_barrier_eV": {"r²SCAN": -1.04, "HSE06": -1.54, "DD-PBE0": -2.36, "HISS": -2.45, "HSE06, relaxed": -1.61}}}, "search": "12 relaxations at neighbouring places, 12 NEBs and 10 saddles, some of which may be the same", "hops": [{"hop": "O₂ moves to another place", "its_move_Å": 4.52, "saddles_on_the_way": 2, "at_the_highest": "a rearrangement on the way", "film's_change": {"furthest_move": "O by 4.81 Å", "move_over_0.5_Å": "6 O and 1 Zn", "bonds_broken": "1 In–O and 1 Zn–O", "bonds_made": "1 Ga–O and 1 Zn–O"}, "saddle": {"its_unstable_mode_moves_most": "O", "bonds": ["O–O at 1.225 Å"], "its_anions": [{"atom": "O", "its_metals_(and_how_many_O_each_has)": "none", "Bader_charge_e": -0.08, "spin": 0.89}, {"atom": "O", "its_metals_(and_how_many_O_each_has)": "Zn at 2.39 Å (4 O)", "Bader_charge_e": -0.14, "spin": 0.82}], "moving_O's_metals": "Zn at 2.39 Å (4 O)", "atoms_within_3.5_Å_of_the_moving_O_xyz": "O 0.00 0.00 0.00; O -0.41 1.06 -0.46; Zn 2.36 0.07 -0.39; O -0.52 -2.39 -0.20; O 1.29 1.71 1.59; O 1.69 1.42 -1.59; Zn 0.25 -2.30 1.61; O -1.83 1.02 1.91; O 1.96 -1.76 -1.17; Ga -2.80 0.49 0.46; Ga -0.45 2.29 1.78; In 0.15 -2.32 -2.16; O -2.76 1.14 -1.25; O -0.34 -0.57 -3.17; Ga 0.76 0.90 -3.08; Zn 1.93 0.18 2.73; O 3.17 -0.47 1.37"}, "end": {"it_is": "a triplet O₂ molecule", "bonds": ["O–O at 1.222 Å"], "its_anions": [{"atom": "O", "its_metals_(and_how_many_O_each_has)": "none", "Bader_charge_e": -0.08, "spin": 0.86}, {"atom": "O", "its_metals_(and_how_many_O_each_has)": "Zn at 2.31 Å (4 O), Zn at 2.37 Å (4 O)", "Bader_charge_e": -0.15, "spin": 0.81}]}, "end_over_the_start_eV": {"r²SCAN": 0.8, "HSE06": 0.85, "DD-PBE0": 0.84, "HISS": 0.86}, "barrier_eV": {"r²SCAN": 0.97, "HSE06": 0.96, "DD-PBE0": 0.96, "HISS": 0.96, "HSE06, relaxed": 0.92}, "barrier's_range_across_methods": {"eV": 0.06, "percent_of_their_mean": 6}, "notes": ["At the end, relaxing in HSE06 led to another structure, with a move of 0.8 Å, so that has no value.", "It has no rates, as the start or the saddle has another imaginary mode, or the saddle none."]}], "barriers_of_the_other_hops_that_were_found,_in_r²SCAN_at_the_lower_cutoff_eV": [2.38], "notes": ["In r²SCAN, HSE06, DD-PBE0, HISS and relaxed HSE06, another charge's lowest form lies under the top of every hop that was found, so it may sooner change its charge in a film that has free electrons. Doing so in place may take more."]}], "note_on_the_runs": "A run of rough relaxations has up to four, with the time of all and the steps of the longest.", "run_times": ["rough r²SCAN relaxations of a search, in our DFT code, 3 runs (170 atoms): 1,507 to 1,992 s each on 8 vCPUs (Intel Xeon).", "rough r²SCAN bands, with their saddles and descents, in our DFT code, 12 runs (170 atoms): 315 to 10,875 s each on 8 vCPUs (AMD EPYC, Intel Xeon).", "r²SCAN saddle search and single point, in our DFT code (170 atoms): 1,418 s on 16 vCPUs (Intel Xeon).", "single points in HSE06, DD-PBE0, HISS, with the search for lower states, in our DFT code, 2 runs (170 atoms): 211 to 271 s each on one H100.", "HSE06 saddle search and single point, in our DFT code (170 atoms): 114 s on one H100.", "r²SCAN relaxation and single point, in our DFT code (170 atoms): 640 s on 16 vCPUs (Intel Xeon).", "HSE06 relaxation and single point, in our DFT code (170 atoms): 66 s on one H100.", "the whole cell's rough r²SCAN force constants, by finite differences, in our DFT code, 2 runs (170 atoms): 322 to 470 s each on one H100."]}